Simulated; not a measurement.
{"material": "P-1 In₄Sn₃O₁₂(001) on R-3m TlErS₂(0001)", "family": "junctions of semiconductors and insulators", "design": {"substrate": "TlErS2", "film": "In4Sn3O12", "fit": 1}, "method": "One abrupt interface between two stoichiometric slabs in vacuum, at 0 K, with the film strained to the substrate. Indices are on the axes of each space group's standard setting. Each crystal was relaxed beforehand in r²SCAN+rVV10 in VASP. The learned potential PET-MAD ranked its faces and endings, and with D3 chose the arrangement, and but for magnetic metals and some other magnets set the film's thinning and inner displacements and each slab's far face, which DFT holds as they are. r²SCAN+rVV10 in our DFT code (PAW, 480 eV, dipole correction) relaxed up to 6 Å on each side of the interface, and the same atoms of each slab alone, for up to three pairs of endings. The values are those of the pair with the highest work of separation less the cost of its two cuts, which is the potential's less what the bare slabs gain in DFT. Band edges are those of the unstrained bulk crystals in HSE06, plus any spin–orbit shift from r²SCAN in VASP, lined up by the atoms' potentials in each slab's middle, and followed to the interface along any field there.", "check_against_measurements": {"summary": "The valence offsets were compared with published measurements on 103 pairs, whatever face was measured, and the conduction offsets on 40, many of them derived from measured gaps. They were 0.91 and 0.93 eV off (root mean square). Half of the valence offsets were within 0.38 eV, but 19 missed by over 1 eV, and the worst by 3.9 eV. Sorted afterwards, those with a face that is said to be made neutral by a partly filled plane, or with a warning of a field, did no better than predicting no change, and those with a gap of over 6 eV were about 1.2 eV off. The work and the dipole are unchecked. About a fifth of the library was added after this comparison: most of its magnets, ordered alloys and semimetals, every crystal of over 24 atoms, and those with Pr, Nd or a noble gas.", "properties": {"valence offset": {"bar": "missed, with a mean error in a change of 0.92 eV, against a bar of 0.35 and 1.76 for predicting no change", "least_change_taken_as_resolved": "0.95 eV"}, "conduction offset": {"bar": "missed, with a mean error in a change of 0.70 eV, against a bar of 0.35 and 1.42 for predicting no change", "least_change_taken_as_resolved": "0.95 eV"}}}, "known_limit": "Where our DFT code holds a lanthanide's 4f shell in the core, it uses pslibrary's PAW files with an added f projector. That projector was set by agreement with VASP, so a repeat in VASP isn't wholly independent.", "warnings": ["The 4f electrons of Er are held in the core, as for a trivalent atom, by pslibrary's PAW files with an added f projector that was set by agreement with VASP.", "Only those faces of In₄Sn₃O₁₂ that have small cells were tried, so it may have one of lower energy.", "In₄Sn₃O₁₂ is an ordered cell, which stands for a crystal whose mixed atoms are usually disordered.", "Nothing tests how far the two crystals would react in time, or whether this interface could be grown. Other faces, endings or oxygen contents can give very different values."], "caution": "Some of these results are doubtful; see the notes after them.", "substrate": {"formula": "TlErS2", "space_group": "R-3m", "lattice_lengths_A": [3.945, 3.945, 22.409], "face": "(0001)", "cells_in_the_ending": 2, "outer_planes_before_relaxing": "Tl, S₂ at 2.3 Å", "on_the_relaxed_bare_face": "each element's outermost atom lies at a depth of 0.0 Å for Tl, 1.8 Å for S and 3.3 Å for Er", "hse06_gap_eV": 1.81, "r2scan_rvv10_gap_without_spin_orbit_coupling_eV": 1.59, "spin_orbit_coupling_included": true, "bare_ionisation_energy_eV": 4.16, "bare_electron_affinity_eV": 2.35}, "film": {"formula": "In4Sn3O12", "space_group": "P-1", "lattice_lengths_A": [6.178, 6.266, 12.492], "face": "(001)", "cells_in_the_ending": 1, "outer_planes_before_relaxing": "InO, O at 0.5 Å, SnO at 1.3 Å, InO₂ at 1.9 Å (the cut goes through a plane of InO₂, and leaves it partly filled, with InO)", "on_the_relaxed_bare_face": "each element's outermost atom lies at a depth of 0.0 Å for O, 0.6 Å for In and 1.5 Å for Sn", "note": "The lattice lengths are the unstrained crystal's, and the bare levels the strained film's.", "hse06_gap_eV": 2.78, "r2scan_rvv10_gap_without_spin_orbit_coupling_eV": 1.78, "spin_orbit_coupling_included": true, "bare_ionisation_energy_eV": 8.4, "bare_electron_affinity_eV": 5.62}, "fit": "3 cells of In₄Sn₃O₁₂(001) on 8 of TlErS₂(0001), with [110] along [11-20], in 107.8 Å² and 324 atoms; the film is strained by −1.8% and −4.1% in the plane and +3.8% along its normal", "values": {"valence_offset_eV": -3.06, "conduction_offset_eV": -2.09, "work_of_separation_J_per_m2": 0.54, "shortest_distance_across_A": 2.38, "interface_dipole_eV": 1.17, "alignment": "a broken gap (type III), with the lower conduction edge in In₄Sn₃O₁₂ and the higher valence edge in TlErS₂"}, "standard_errors": {"valence_offset_eV": 0.2, "conduction_offset_eV": 0.2, "interface_dipole_eV": 0.2}, "definitions": {"valence_offset_eV": "The film's valence edge less the substrate's.", "conduction_offset_eV": "The film's conduction edge less the substrate's.", "work_of_separation_J_per_m2": "The energy to part the interface into two relaxed slabs, with the film still strained.", "shortest_distance_across_A": "The shortest distance between an atom of the substrate and one of the film.", "interface_dipole_eV": "How far joining raises the film's levels against the substrate's, from where a common vacuum level puts them.", "standard_errors": "Rough allowances for tied endings, a field in a slab, charge in r²SCAN's bands or a semimetal's gap on the k-mesh. They aren't statistical, and leave out the method's own error."}, "search": ["the learned potential PET-MAD, with D3's dispersion, relaxed 48 placings of 3 pairs of endings, and has a work of separation of 0.58 J/m² for this one", "TlErS₂(0001) is made neutral by a partly filled outer plane, and ends, before relaxing and in 2 cells of its face, in Tl, S₂ at 2.3 Å", "In₄Sn₃O₁₂ ends, before relaxing and in one cell of its face, in InO, O at 0.5 Å, SnO at 1.3 Å, InO₂ at 1.9 Å (the cut goes through a plane of InO₂, and leaves it partly filled, with InO)", "the potential has no spin, and was given Y in place of Er"], "other_endings": ["in the same DFT with In₄Sn₃O₁₂ ending in SnO₂, InO at 0.6 Å, O at 1.4 Å, InO at 1.9 Å, which ranks 0.17 J/m² behind: valence offset −3.18 eV, conduction offset −2.22 eV, dipole +0.94 eV and work of separation 0.33 J/m², with a bare ionisation energy of 8.29 eV for In₄Sn₃O₁₂ and O–Tl nearest across (its joined cell's furthest atom, of Tl, moved 1.34 Å; less sure, for charge in r²SCAN's own bands and a rearranged joined cell)", "in the same DFT with In₄Sn₃O₁₂ ending in InO₂, SnO at 0.7 Å, O at 1.5 Å, InO at 1.9 Å, which ranks 0.27 J/m² behind: valence offset −3.38 eV, conduction offset −2.41 eV, dipole +0.84 eV and work of separation 0.39 J/m², with a bare ionisation energy of 8.39 eV for In₄Sn₃O₁₂ and O–Tl nearest across (its joined cell's furthest atom, of Tl, moved 2.35 Å; less sure, for a field in a slab, charge in r²SCAN's own bands and a rearranged joined cell)"], "bonding": "shortest distance across 2.38 Å (O–Tl, the film's atom first); contacts within 1.17 times their covalent radii and 0.7 Å of both atoms' shortest: O–Tl 0.9 per nm² at 2.38 Å, In–Tl 3.7 per nm² at 2.89–3.33 Å", "structure": {"cell_A": [[3.945, -6.834, 0.0], [13.809, 3.417, 0.0], [0.0, 0.0, 61.44]], "symbols": "Tl S S Er Er S S Tl Tl S S Er Er S S Tl Tl S S Er Er S S Tl Tl S S Er Er S S Tl Tl S S Er Er S S Tl Tl S S Er Er S S Tl Tl S S Er Er S S Tl Tl S S Er Er S S Tl Tl S S Er Er S S Tl Tl S S Er Er S S Tl Tl S S Er Er S S Tl Tl S S Er Er S S Tl O Sn O O In O In O Sn O O O O Sn O In O In O O Sn O O In O O Sn In O O O O In Sn O O In O O Sn O O In O In O Sn O O O O Sn O In O In O O Sn O O In O O Sn In O O O O In Sn O O In O O Sn O O In O In O Sn O O O O Sn O In O In O O Sn O O In O O Sn In O O O O In Sn O O In O O Sn O O In O In O Sn O O O O Sn O In O In O O Sn O O In O O Sn In O O O O In Sn O O In O O Sn O O In O In O Sn O O O O Sn O In O In O O Sn O O In O O Sn In O O O O In Sn O O In O O Sn O O In O In O Sn O O O O Sn O In O In O O Sn O O In O O Sn In O O O O In Sn O O In O", "substrate_atoms": 96, "positions_from_the_learned_potential_A": [[5.83, -3.47, 6.68], [3.97, -4.54, 8.61], [7.85, -4.57, 8.54], [7.9, -2.27, 10.05], [5.9, -5.7, 10.12], [5.95, -3.39, 11.61], [9.83, -3.43, 11.59], [7.89, -4.56, 13.85], [3.95, -4.56, 13.85], [5.92, -5.69, 16.1], [7.89, -2.28, 16.1], [9.86, -3.42, 17.58], [5.92, -3.42, 17.58], [7.89, -4.56, 19.06], [3.95, -4.56, 19.06], [7.89, -2.28, 21.32], [5.92, -5.69, 21.32], [5.89, -3.43, 23.41], [9.91, -3.37, 23.46], [3.92, -4.55, 25.04], [7.9, -4.54, 24.9], [7.9, -2.3, 26.4], [5.96, -5.67, 26.42], [6.07, -3.64, 28.51], [3.85, -0.05, 6.68], [2.0, -1.12, 8.61], [5.88, -1.16, 8.54], [5.93, 1.15, 10.05], [3.93, -2.28, 10.12], [3.98, 0.02, 11.61], [7.86, -0.01, 11.59], [5.92, -1.14, 13.85], [1.97, -1.14, 13.85], [3.95, -2.28, 16.1], [5.92, 1.14, 16.1], [7.89, 0.0, 17.58], [3.95, 0.0, 17.58], [5.92, -1.14, 19.06], [1.97, -1.14, 19.06], [5.92, 1.14, 21.32], [3.95, -2.28, 21.32], [3.93, -0.02, 23.41], [7.93, 0.03, 23.47], [1.96, -1.18, 25.05], [5.92, -1.16, 24.96], [5.88, 1.12, 26.43], [4.01, -2.27, 26.48], [4.12, 0.31, 28.32], [11.74, -0.05, 6.68], [9.89, -1.12, 8.61], [13.77, -1.16, 8.54], [13.82, 1.15, 10.05], [11.82, -2.28, 10.12], [11.87, 0.02, 11.61], [15.75, -0.01, 11.59], [13.81, -1.14, 13.85], [9.86, -1.14, 13.85], [11.84, -2.28, 16.1], [13.81, 1.14, 16.1], [15.78, 0.0, 17.58], [11.84, 0.0, 17.58], [13.81, -1.14, 19.06], [9.86, -1.14, 19.06], [13.81, 1.14, 21.32], [11.84, -2.28, 21.32], [11.8, 0.0, 23.49], [1.99, -3.42, 23.45], [9.85, -1.11, 25.04], [13.82, -1.1, 25.01], [13.82, 1.13, 26.46], [11.84, -2.27, 26.57], [9.3, -0.31, 28.94], [13.72, -3.47, 6.68], [11.86, -4.54, 8.61], [11.8, 2.26, 8.54], [15.79, -2.27, 10.05], [9.85, 1.13, 10.12], [13.84, -3.39, 11.61], [13.78, 3.4, 11.59], [11.84, 2.28, 13.85], [11.84, -4.56, 13.85], [9.86, 1.14, 16.1], [15.78, -2.28, 16.1], [17.75, -3.42, 17.58], [13.81, -3.42, 17.58], [11.84, 2.28, 19.06], [11.84, -4.56, 19.06], [15.78, -2.28, 21.32], [9.86, 1.14, 21.32], [13.79, -3.44, 23.5], [17.75, -3.41, 23.48], [11.83, -4.55, 25.03], [11.88, 2.27, 25.07], [15.76, -2.26, 26.49], [9.8, 1.19, 26.6], [13.72, -2.97, 28.33], [7.57, -4.65, 54.76], [9.32, -0.68, 53.99], [9.49, -2.62, 53.81], [7.33, -0.94, 53.92], [7.14, -3.03, 53.51], [5.14, -3.6, 53.14], [6.62, 0.28, 52.29], [10.38, -0.68, 52.27], [4.25, -2.16, 51.9], [8.13, -3.63, 51.71], [6.16, -1.69, 51.61], [8.08, -0.08, 50.75], [10.05, -5.04, 50.62], [10.0, 0.32, 50.46], [9.75, -2.21, 50.07], [7.59, -2.07, 50.07], [7.14, -3.89, 49.19], [7.12, 1.05, 48.88], [6.53, -0.96, 48.64], [10.52, -0.21, 48.53], [4.61, -1.04, 48.07], [4.47, -3.02, 47.68], [8.6, -2.18, 47.36], [8.07, -4.26, 47.23], [8.05, 0.65, 46.9], [5.44, -0.96, 46.14], [7.51, -1.07, 46.01], [5.06, -3.44, 45.58], [7.04, -2.99, 45.33], [10.86, 0.85, 45.38], [7.01, 0.35, 44.43], [8.87, -1.51, 44.48], [10.85, -1.06, 44.23], [8.39, -3.43, 43.8], [4.55, -2.4, 43.67], [9.83, 0.54, 42.91], [7.84, -0.24, 42.58], [7.3, -2.32, 42.45], [5.52, -0.34, 42.13], [5.38, -2.32, 41.75], [7.35, 1.41, 41.29], [9.38, -3.54, 41.17], [10.77, 0.14, 40.94], [8.76, -0.61, 40.61], [8.29, -2.43, 39.77], [6.12, -2.28, 39.76], [7.85, 0.89, 39.3], [5.82, 0.54, 39.18], [7.81, -4.41, 39.12], [9.7, -2.76, 38.16], [7.74, -0.89, 38.1], [5.71, -1.23, 37.98], [5.47, -3.77, 37.51], [9.22, -4.75, 37.51], [10.73, -0.87, 36.66], [8.72, -1.63, 36.34], [8.13, -3.64, 36.11], [6.21, -1.75, 35.99], [6.21, -3.74, 35.59], [8.06, -0.0, 35.13], [4.28, -3.76, 34.92], [5.74, -0.11, 34.72], [9.65, -1.98, 34.32], [7.08, -3.54, 33.69], [9.1, -3.75, 33.59], [8.67, -0.35, 33.0], [10.64, 0.05, 32.73], [6.6, -0.6, 32.85], [8.54, -2.25, 31.75], [4.47, -2.79, 32.16], [6.49, -2.61, 31.85], [6.14, 0.76, 31.28], [8.17, 0.94, 31.09], [5.78, -1.05, 30.34], [9.76, -3.0, 30.25], [11.31, 0.7, 29.77], [9.55, 1.05, 54.76], [15.23, -1.82, 53.99], [15.4, -3.76, 53.81], [13.25, -2.08, 53.92], [13.06, -4.16, 53.51], [11.06, -4.74, 53.14], [12.53, -0.86, 52.29], [16.3, -1.82, 52.27], [10.17, -3.3, 51.9], [10.1, 2.07, 51.71], [12.08, -2.83, 51.61], [14.0, -1.22, 50.75], [12.03, 0.65, 50.62], [15.92, -0.82, 50.46], [15.67, -3.35, 50.07], [13.51, -3.21, 50.07], [9.11, 1.81, 49.19], [13.04, -0.09, 48.88], [12.45, -2.1, 48.64], [16.44, -1.35, 48.53], [10.53, -2.18, 48.07], [10.39, -4.16, 47.68], [14.52, -3.32, 47.36], [10.04, 1.44, 47.23], [13.97, -0.48, 46.9], [11.36, -2.1, 46.14], [13.43, -2.21, 46.01], [10.98, -4.58, 45.58], [12.95, -4.12, 45.33], [2.97, -3.71, 45.38], [12.93, -0.79, 44.43], [14.79, -2.65, 44.48], [16.76, -2.2, 44.23], [10.36, 2.27, 43.8], [10.47, -3.54, 43.67], [15.75, -0.6, 42.91], [13.76, -1.38, 42.58], [13.22, -3.46, 42.45], [11.43, -1.48, 42.13], [11.3, -3.46, 41.75], [13.27, 0.27, 41.29], [11.35, 2.15, 41.17], [2.87, -4.41, 40.94], [14.67, -1.75, 40.61], [14.21, -3.57, 39.77], [12.04, -3.42, 39.76], [13.77, -0.25, 39.3], [11.74, -0.59, 39.18], [9.79, 1.28, 39.12], [15.62, -3.9, 38.16], [13.66, -2.03, 38.1], [11.63, -2.37, 37.98], [11.39, -4.91, 37.51], [11.19, 0.95, 37.51], [16.65, -2.01, 36.66], [14.64, -2.77, 36.34], [10.11, 2.05, 36.11], [12.13, -2.89, 35.99], [8.18, 1.96, 35.58], [13.99, -1.13, 35.1], [10.21, -4.87, 34.86], [11.66, -1.26, 34.71], [15.55, -3.13, 34.33], [9.04, 2.05, 33.65], [11.09, 1.94, 33.56], [14.57, -1.51, 32.97], [2.74, -4.48, 32.77], [12.48, -1.83, 32.85], [14.48, -3.42, 31.77], [10.45, -4.04, 32.08], [12.46, -3.8, 31.8], [12.08, -0.41, 31.28], [14.09, -0.23, 31.22], [11.69, -2.23, 30.3], [11.72, 2.67, 30.22], [3.66, -3.79, 29.69], [15.46, -0.09, 54.76], [3.4, 0.46, 53.99], [3.57, -1.48, 53.81], [1.41, 0.2, 53.92], [1.22, -1.89, 53.51], [13.03, 0.95, 53.14], [4.64, -5.41, 52.29], [4.47, 0.46, 52.27], [12.14, 2.4, 51.9], [2.21, -2.49, 51.71], [14.05, 2.87, 51.61], [6.11, -5.77, 50.75], [4.13, -3.91, 50.62], [8.03, -5.38, 50.46], [3.83, -1.07, 50.07], [1.67, -0.93, 50.07], [15.03, 0.67, 49.19], [5.14, -4.64, 48.88], [4.56, -6.65, 48.64], [4.61, 0.93, 48.53], [16.44, -3.32, 48.07], [12.36, 1.53, 47.68], [2.69, -1.04, 47.36], [2.15, -3.12, 47.23], [6.08, -5.04, 46.9], [17.28, -3.24, 46.14], [1.6, 0.07, 46.01], [12.95, 1.12, 45.58], [1.12, -1.85, 45.33], [8.89, -4.85, 45.38], [5.04, -5.35, 44.43], [2.95, -0.37, 44.48], [4.93, 0.08, 44.23], [2.47, -2.29, 43.8], [12.44, 2.16, 43.67], [7.85, -5.15, 42.91], [5.87, -5.94, 42.58], [1.38, -1.18, 42.45], [3.54, -6.04, 42.13], [13.27, 2.24, 41.75], [5.38, -4.29, 41.29], [3.46, -2.4, 41.17], [8.79, -5.55, 40.94], [2.84, 0.53, 40.61], [2.37, -1.29, 39.77], [14.01, 2.28, 39.76], [5.88, -4.81, 39.3], [3.85, -5.15, 39.18], [1.9, -3.28, 39.12], [3.78, -1.63, 38.16], [1.82, 0.25, 38.1], [13.6, 3.32, 37.98], [13.36, 0.78, 37.51], [3.3, -3.61, 37.51], [4.81, 0.26, 36.66], [2.8, -0.49, 36.34], [2.21, -2.5, 36.11], [14.1, 2.8, 35.99], [14.09, 0.83, 35.57], [6.1, -5.69, 35.11], [12.18, 0.82, 34.85], [3.77, -5.83, 34.71], [3.72, -0.83, 34.32], [14.98, 1.02, 33.66], [3.18, -2.64, 33.69], [6.66, -6.04, 32.95], [8.65, -5.62, 32.74], [4.57, -6.36, 32.85], [2.56, -0.94, 31.58], [12.42, 1.64, 32.06], [14.42, 1.92, 31.76], [4.12, -4.95, 31.27], [6.13, -4.7, 31.25], [17.52, -3.32, 30.32], [3.82, -1.85, 30.28], [9.37, -4.94, 29.74]], "relaxed_positions_A": [[5.83, -3.47, 6.68], [3.97, -4.54, 8.61], [7.85, -4.57, 8.54], [7.9, -2.27, 10.05], [5.9, -5.7, 10.12], [5.95, -3.39, 11.61], [9.83, -3.43, 11.59], [7.89, -4.56, 13.85], [3.95, -4.56, 13.85], [5.92, -5.69, 16.1], [7.89, -2.28, 16.1], [9.86, -3.42, 17.58], [5.92, -3.42, 17.58], [7.89, -4.56, 19.06], [3.95, -4.56, 19.06], [7.89, -2.28, 21.32], [5.92, -5.69, 21.32], [5.9, -3.44, 23.52], [9.91, -3.39, 23.57], [3.93, -4.56, 25.06], [7.9, -4.55, 24.95], [7.91, -2.29, 26.43], [5.96, -5.68, 26.48], [6.03, -3.56, 28.44], [3.85, -0.05, 6.68], [2.0, -1.12, 8.61], [5.88, -1.16, 8.54], [5.93, 1.15, 10.05], [3.93, -2.28, 10.12], [3.98, 0.02, 11.61], [7.86, -0.01, 11.59], [5.92, -1.14, 13.85], [1.97, -1.14, 13.85], [3.95, -2.28, 16.1], [5.92, 1.14, 16.1], [7.89, 0.0, 17.58], [3.95, 0.0, 17.58], [5.92, -1.14, 19.06], [1.97, -1.14, 19.06], [5.92, 1.14, 21.32], [3.95, -2.28, 21.32], [3.94, -0.02, 23.53], [7.92, 0.02, 23.57], [1.95, -1.2, 25.1], [5.92, -1.16, 25.01], [5.87, 1.11, 26.48], [4.01, -2.29, 26.51], [4.09, 0.31, 28.32], [11.74, -0.05, 6.68], [9.89, -1.12, 8.61], [13.77, -1.16, 8.54], [13.82, 1.15, 10.05], [11.82, -2.28, 10.12], [11.87, 0.02, 11.61], [15.75, -0.01, 11.59], [13.81, -1.14, 13.85], [9.86, -1.14, 13.85], [11.84, -2.28, 16.1], [13.81, 1.14, 16.1], [15.78, 0.0, 17.58], [11.84, 0.0, 17.58], [13.81, -1.14, 19.06], [9.86, -1.14, 19.06], [13.81, 1.14, 21.32], [11.84, -2.28, 21.32], [11.82, -0.0, 23.6], [1.99, -3.43, 23.56], [9.84, -1.13, 25.03], [13.83, -1.1, 25.08], [13.83, 1.12, 26.52], [11.84, -2.29, 26.62], [9.4, -0.39, 28.84], [13.72, -3.47, 6.68], [11.86, -4.54, 8.61], [11.8, 2.26, 8.54], [15.79, -2.27, 10.05], [9.85, 1.13, 10.12], [13.84, -3.39, 11.61], [13.78, 3.4, 11.59], [11.84, 2.28, 13.85], [11.84, -4.56, 13.85], [9.86, 1.14, 16.1], [15.78, -2.28, 16.1], [17.75, -3.42, 17.58], [13.81, -3.42, 17.58], [11.84, 2.28, 19.06], [11.84, -4.56, 19.06], [15.78, -2.28, 21.32], [9.86, 1.14, 21.32], [13.8, -3.45, 23.64], [17.76, -3.42, 23.6], [11.83, -4.55, 25.07], [11.91, 2.27, 25.12], [15.78, -2.27, 26.52], [9.8, 1.15, 26.64], [13.74, -3.0, 28.29], [7.55, -4.62, 54.74], [9.29, -0.65, 53.97], [9.46, -2.59, 53.8], [7.3, -0.91, 53.9], [7.11, -2.99, 53.49], [5.11, -3.57, 53.12], [6.59, 0.32, 52.27], [10.36, -0.65, 52.25], [4.22, -2.13, 51.88], [8.1, -3.6, 51.69], [6.13, -1.65, 51.6], [8.06, -0.05, 50.73], [10.03, -5.01, 50.6], [9.98, 0.35, 50.45], [9.72, -2.18, 50.05], [7.57, -2.03, 50.05], [7.11, -3.85, 49.17], [7.09, 1.09, 48.86], [6.5, -0.93, 48.62], [10.5, -0.18, 48.51], [4.58, -1.01, 48.05], [4.45, -2.99, 47.66], [8.58, -2.15, 47.34], [8.04, -4.23, 47.21], [8.03, 0.69, 46.88], [5.41, -0.93, 46.13], [7.49, -1.04, 45.99], [5.04, -3.4, 45.56], [7.01, -2.95, 45.31], [10.84, 0.88, 45.36], [6.99, 0.38, 44.42], [8.84, -1.48, 44.46], [10.82, -1.03, 44.22], [8.37, -3.39, 43.78], [4.52, -2.36, 43.65], [9.8, 0.58, 42.9], [7.81, -0.21, 42.56], [7.28, -2.28, 42.43], [5.49, -0.31, 42.12], [5.35, -2.29, 41.73], [7.33, 1.44, 41.27], [9.35, -3.51, 41.15], [10.74, 0.17, 40.92], [8.73, -0.58, 40.6], [8.26, -2.4, 39.75], [6.1, -2.24, 39.75], [7.83, 0.92, 39.29], [5.8, 0.58, 39.16], [7.79, -4.38, 39.1], [9.67, -2.73, 38.15], [7.71, -0.86, 38.08], [5.69, -1.2, 37.96], [5.44, -3.74, 37.5], [9.19, -4.72, 37.49], [10.7, -0.84, 36.65], [8.69, -1.59, 36.33], [8.11, -3.61, 36.09], [6.18, -1.72, 35.98], [6.19, -3.7, 35.55], [8.04, 0.03, 35.13], [4.26, -3.69, 34.89], [5.72, -0.08, 34.68], [9.63, -1.96, 34.32], [7.07, -3.55, 33.66], [9.1, -3.72, 33.52], [8.66, -0.34, 32.98], [10.65, 0.05, 32.74], [6.6, -0.62, 32.85], [8.57, -2.28, 31.78], [4.51, -2.83, 32.11], [6.52, -2.62, 31.78], [6.15, 0.76, 31.26], [8.19, 0.93, 31.09], [5.8, -1.05, 30.35], [9.75, -2.99, 30.2], [11.31, 0.67, 29.77], [9.52, 1.08, 54.74], [15.21, -1.78, 53.97], [15.38, -3.73, 53.8], [13.22, -2.05, 53.9], [13.03, -4.13, 53.49], [11.03, -4.71, 53.12], [12.51, -0.82, 52.27], [16.28, -1.79, 52.25], [10.14, -3.27, 51.88], [10.07, 2.1, 51.69], [12.05, -2.79, 51.6], [13.97, -1.19, 50.73], [12.0, 0.68, 50.6], [15.9, -0.79, 50.45], [15.64, -3.32, 50.05], [13.48, -3.17, 50.05], [9.09, 1.84, 49.17], [13.01, -0.05, 48.86], [12.42, -2.07, 48.62], [16.41, -1.32, 48.51], [10.5, -2.15, 48.05], [10.36, -4.13, 47.66], [14.5, -3.29, 47.34], [10.02, 1.47, 47.21], [13.94, -0.45, 46.88], [11.33, -2.07, 46.13], [13.41, -2.18, 45.99], [10.95, -4.54, 45.56], [12.93, -4.09, 45.31], [2.95, -3.67, 45.36], [12.91, -0.76, 44.42], [14.76, -2.62, 44.46], [16.74, -2.17, 44.22], [10.34, 2.3, 43.78], [10.44, -3.5, 43.65], [15.72, -0.56, 42.9], [13.73, -1.35, 42.56], [13.19, -3.42, 42.43], [11.41, -1.45, 42.12], [11.27, -3.43, 41.73], [13.24, 0.3, 41.27], [11.32, 2.19, 41.15], [2.85, -4.38, 40.92], [14.65, -1.72, 40.6], [14.18, -3.54, 39.75], [12.01, -3.38, 39.75], [13.75, -0.22, 39.29], [11.72, -0.56, 39.16], [9.76, 1.31, 39.1], [15.59, -3.87, 38.15], [13.63, -2.0, 38.08], [11.6, -2.34, 37.96], [11.36, -4.88, 37.5], [11.17, 0.98, 37.49], [16.62, -1.98, 36.65], [14.61, -2.73, 36.33], [10.08, 2.09, 36.09], [12.1, -2.86, 35.98], [8.16, 1.99, 35.54], [13.96, -1.1, 35.11], [10.18, -4.82, 34.85], [11.64, -1.22, 34.68], [15.54, -3.1, 34.33], [9.04, 2.06, 33.64], [11.08, 1.97, 33.51], [14.57, -1.49, 32.97], [2.75, -4.48, 32.75], [12.49, -1.84, 32.85], [14.5, -3.42, 31.79], [10.46, -4.05, 32.06], [12.47, -3.79, 31.75], [12.08, -0.42, 31.28], [14.09, -0.23, 31.22], [11.72, -2.24, 30.3], [11.7, 2.68, 30.17], [3.6, -3.8, 29.71], [15.44, -0.06, 54.74], [3.37, 0.49, 53.97], [3.54, -1.45, 53.8], [1.39, 0.23, 53.9], [1.19, -1.85, 53.49], [13.0, 0.98, 53.12], [4.62, -5.38, 52.27], [4.44, 0.49, 52.25], [12.11, 2.43, 51.88], [2.18, -2.46, 51.69], [14.02, 2.9, 51.6], [6.08, -5.74, 50.73], [4.11, -3.87, 50.6], [8.0, -5.34, 50.45], [3.81, -1.04, 50.05], [1.65, -0.89, 50.05], [15.0, 0.7, 49.17], [5.12, -4.61, 48.86], [4.53, -6.62, 48.62], [4.58, 0.96, 48.51], [16.42, -3.29, 48.05], [12.34, 1.57, 47.66], [2.66, -1.01, 47.34], [2.13, -3.09, 47.21], [6.05, -5.01, 46.88], [17.25, -3.21, 46.13], [1.57, 0.1, 45.99], [12.93, 1.15, 45.56], [1.09, -1.81, 45.31], [8.87, -4.81, 45.36], [5.02, -5.32, 44.42], [2.93, -0.34, 44.46], [4.9, 0.11, 44.22], [2.45, -2.25, 43.78], [12.41, 2.19, 43.65], [7.83, -5.12, 42.9], [5.84, -5.9, 42.56], [1.36, -1.15, 42.43], [3.52, -6.0, 42.12], [13.24, 2.27, 41.73], [5.35, -4.26, 41.27], [3.43, -2.37, 41.15], [8.77, -5.52, 40.92], [2.81, 0.56, 40.6], [2.35, -1.26, 39.75], [13.99, 2.31, 39.75], [5.85, -4.77, 39.29], [3.83, -5.12, 39.16], [1.87, -3.24, 39.1], [3.75, -1.59, 38.15], [1.8, 0.28, 38.08], [13.58, 3.36, 37.96], [13.33, 0.82, 37.5], [3.28, -3.58, 37.49], [4.78, 0.3, 36.65], [2.78, -0.46, 36.33], [2.19, -2.47, 36.09], [14.07, 2.84, 35.98], [14.08, 0.86, 35.54], [6.07, -5.66, 35.11], [12.15, 0.86, 34.85], [3.75, -5.78, 34.68], [3.7, -0.81, 34.32], [14.96, 1.01, 33.65], [3.18, -2.58, 33.57], [6.66, -6.03, 32.95], [8.65, -5.62, 32.73], [4.57, -6.37, 32.84], [2.61, -1.07, 31.72], [12.41, 1.63, 32.04], [14.41, 1.92, 31.74], [4.13, -4.96, 31.25], [6.15, -4.75, 31.23], [17.53, -3.34, 30.32], [3.82, -1.84, 30.23], [9.36, -4.95, 29.74]], "largest_force_eV_per_A": 0.053}, "notes_on_the_results": {"warnings": ["TlErS₂'s bare levels, and so the dipole, are those of its partly filled plane, and may be far from a real surface's. So may the line-up, where the crystals hardly bond.", "In₄Sn₃O₁₂'s bare levels, and so the dipole, are those of its partly filled plane, and may be far from a real surface's. So may the line-up, where the crystals hardly bond.", "In r²SCAN's narrower gaps the two crystals' bands overlap, so charge that passes between them may make the offsets too small.", "The joined cell has rearranged, moving an atom of Tl in TlErS₂ by 2.5 Å, and another search could end elsewhere."]}, "run_times": ["structure search with the learned potential PET-MAD and D3 (324 atoms): 2,429 s on 16 vCPUs (Intel Xeon).", "r²SCAN+rVV10 potentials and edges of a bulk crystal in our DFT code, 2 runs (4 to 38 atoms): 5 to 14 s each on 16 vCPUs (AMD EPYC).", "HSE06 band edges of a bulk crystal in our DFT code (4 atoms): 23 s on 16 vCPUs (AMD EPYC).", "HSE06 band edges of a bulk crystal in our DFT code (38 atoms): 17 s on 60 vCPUs (AMD EPYC).", "r²SCAN+rVV10 relaxation of a slab in our DFT code, 7 runs (96 to 324 atoms): 341 to 2,562 s each on 16 vCPUs (Intel Xeon).", "r²SCAN+rVV10 single point of a slab in our DFT code, 3 runs (324 atoms): 383 to 540 s each on 60 vCPUs (AMD EPYC, Intel Xeon).", "r²SCAN+rVV10 single point of a slab in our DFT code, 4 runs (96 to 228 atoms): 158 to 483 s each on 16 vCPUs (AMD EPYC, Intel Xeon)."]}